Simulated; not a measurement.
{"material": "P6₃/mcm Zr₅Al₃C(0001) on F-43m GaSb(111)A", "family": "metals on semiconductors and insulators", "design": {"substrate": "GaSb", "film": "Zr5Al3C", "fit": 1}, "method": "One abrupt interface between two stoichiometric slabs in vacuum, at 0 K, with the film strained to the substrate. Indices are on the axes of each space group's standard setting. Each crystal was relaxed beforehand in r²SCAN+rVV10 in VASP. The learned potential PET-MAD ranked its faces and endings, and with D3 chose the arrangement, and but for magnetic metals and some other magnets set the film's thinning and inner displacements and each slab's far face, which DFT holds as they are. r²SCAN+rVV10 in our DFT code (PAW, 480 eV, dipole correction) relaxed up to 6 Å on each side of the interface, and the same atoms of each slab alone, for up to three pairs of endings. The values are those of the pair with the highest work of separation less the cost of its two cuts, which is the potential's less what the bare slabs gain in DFT. That pair's bare film is then compared, by its shape, with a table, made once beforehand, of the substrates that this library's calculations relaxed for the same cut of its face. Here the most like of them lies clearly above the lowest in a cell that tiles this one, of those with no more paired anions. So the film is also started from that lowest slab, strained to fit, and relaxed and run in the same way as the search's. It ends 0.32 J/m² lower, so the work of separation, the film's bare levels and the dipole are that film's. Band edges are those of the unstrained bulk crystals in HSE06, plus any spin–orbit shift, lined up by the atoms' potentials in each slab's middle, and followed to the interface along any field there. The spin–orbit shifts of GaSb are from r²SCAN in VASP.", "check_against_measurements": {"summary": "The barriers were compared with published measurements on 249 pairs, whatever face was measured and with a pair's two barriers related by its measured gap, and were 0.45 eV off for electrons and 0.53 for holes (root mean square), with the largest misses on wide gaps. Their differences between two substrates under one metal beat predicting none, though for electrons only narrowly without the gaps of over 5 eV, but those between two metals on one substrate didn't: they were 0.44 eV off against 0.38, though 70% of those measured at 0.2 eV or more had the right sign. The works were compared with those of 62 pairs, mostly from liquid drops on ceramics or glass and then raised by 28% (the median by which the solid metals' calculated surface energies exceed their liquids' measured surface tensions), and were 0.76 J/m² too high on average, most of all on nitrides, SiC and diamond, and their differences were worse than predicting none (1.04 against 0.54 J/m²). The dipole is unchecked. Where two metals' barriers were calculated to differ by 0.65 eV or more, the measured difference was typically a third of that, so a ranking of metals is the calculation's, and may not hold in real contacts. The 25 electron barriers that were calculated at 0.6 eV or less, with 1.5 eV or more for holes, were 0.5 eV too low on average. About a fifth of the library was added after this comparison: most of its magnets, ordered alloys and semimetals, every crystal of over 24 atoms, and those with Pr, Nd or a noble gas. Eleven electron barriers with those metals, seven of them Cr's, were then 0.77 eV off, or 0.43 without Cr on BN, which was 2.2 eV too low. Three more were stopped unfinished.", "properties": {"electron barrier": {"bar": "missed, with an error in a change of substrate of 0.63 eV, against a bar of 0.40 and 1.31 for predicting no change", "least_change_taken_as_resolved": "0.65 eV"}, "hole barrier": {"bar": "missed, with an error in a change of substrate of 0.80 eV, against a bar of 0.40 and 1.71 for predicting no change", "least_change_taken_as_resolved": "0.8 eV"}}, "failed": {"a barrier's change between two metals on one substrate": "an error of 0.44 eV, against a bar of 0.40 and 0.38 for predicting no change", "work of separation": "an error in a change of 1.04 J/m², against a bar of 0.45 and 0.54 for predicting no change"}}, "known_limit": "Against measurements of liquid metals on crystals with a gap, this method's works of separation did worse than predicting no change. They are those of ideal, clean faces, and can be many times the measured ones, above all on diamond, SiC and nitrides. Our DFT code often warns that a k-mesh, which is shifted off Γ, lacks the crystal's symmetry. For 107 bulk crystals with that warning, the HSE06 gaps were within 0.1 eV of VASP's. Its effect on the slabs is untested.", "warnings": ["Nothing tests how far the two crystals would react in time, or whether this interface could be grown. Other faces, endings or oxygen contents can give very different values."], "caution": "Some of these results are doubtful; see the notes after them.", "substrate": {"formula": "GaSb", "space_group": "F-43m", "lattice_lengths_A": [6.11, 6.11, 6.11], "face": "(111)A", "cells_in_the_ending": 4, "outer_planes_before_relaxing": "Ga₃, Sb₄ at 0.9 Å", "on_the_relaxed_bare_face": "each element's outermost atom lies at a depth of 0.0 Å for Ga and 0.0 Å for Sb", "hse06_gap_eV": 0.61, "r2scan_rvv10_gap_without_spin_orbit_coupling_eV": 0.49, "spin_orbit_coupling_included": true, "bare_ionisation_energy_eV": 4.17, "bare_electron_affinity_eV": 3.56}, "film": {"formula": "Zr5Al3C", "space_group": "P6_3/mcm", "lattice_lengths_A": [8.297, 8.297, 5.617], "face": "(0001)", "cells_in_the_ending": 1, "outer_planes_before_relaxing": "Zr₂C, Zr₃Al₃ at 1.4 Å, Zr₂C at 2.8 Å", "on_the_relaxed_bare_face": "each element's outermost atom lies at a depth of 0.0 Å for Zr, 0.4 Å for C and 1.1 Å for Al", "note": "The lattice lengths are the unstrained crystal's, and the bare levels the strained film's.", "bare_work_function_eV": 3.21}, "fit": "1 cell of Zr₅Al₃C(0001) on 4 of GaSb(111)A, with [2-1-10] along [10-1], in 64.7 Å² and 101 atoms; the film is strained by +4.1% and +4.1% in the plane and −4.3% along its normal", "values": {"electron_barrier_eV": 0.33, "hole_barrier_eV": 0.29, "work_of_separation_J_per_m2": 2.15, "shortest_distance_across_A": 2.2, "interface_dipole_eV": -0.67}, "standard_errors": {}, "definitions": {"electron_barrier_eV": "The substrate's conduction edge less the Fermi level.", "hole_barrier_eV": "The Fermi level less the substrate's valence edge.", "work_of_separation_J_per_m2": "The energy to part the interface into two relaxed slabs, with the film still strained.", "shortest_distance_across_A": "The shortest distance between an atom of the substrate and one of the film.", "interface_dipole_eV": "How far joining raises the film's levels against the substrate's, from where a common vacuum level puts them."}, "search": ["the learned potential PET-MAD, with D3's dispersion, relaxed 32 placings of 4 pairs of endings, and has a work of separation of 2.48 J/m² for this one, against its own bare slabs", "GaSb(111)A is made neutral by a partly filled outer plane, and ends, before relaxing and in 4 cells of its face, in Ga₃, Sb₄ at 0.9 Å", "Zr₅Al₃C ends, before relaxing and in one cell of its face, in Zr₂C, Zr₃Al₃ at 1.4 Å, Zr₂C at 2.8 Å"], "other_endings": ["with GaSb ending in Sb, Ga₄ at 2.6 Å, the search's own cells rank 0.42 J/m² behind in the same DFT, and that pair was taken no further", "with Zr₅Al₃C ending in Zr₃Al₃, Zr₂C at 1.4 Å, Zr₃Al₃ at 2.8 Å, the search's own cells rank 0.44 J/m² behind in the same DFT, and that pair was taken no further"], "bonding": "shortest distance across 2.20 Å (C–Ga, the film's atom first); contacts within 1.17 times their covalent radii and 0.7 Å of both atoms' shortest: C–Ga 1.5 per nm² at 2.20 Å, Al–Ga 4.6 per nm² at 2.54–2.70 Å, Zr–Sb 12.4 per nm² at 2.88–3.38 Å, Zr–Ga 9.3 per nm² at 2.95–3.14 Å", "structure": {"cell_A": [[8.64, 0.0, 0.0], [-4.32, 7.483, 0.0], [0.0, 0.0, 50.4]], "symbols": "Ga Sb Sb Sb Sb Ga Ga Ga Ga Sb Sb Sb Sb Ga Ga Ga Ga Sb Sb Sb Sb Ga Ga Ga Ga Sb Sb Sb Sb Ga Ga Ga Ga Sb Sb Sb Sb Ga Ga Ga Ga Sb Sb Sb Sb Ga Ga Ga Ga Sb Sb Sb Sb Ga Ga Ga Zr Zr Zr Al Al Al Zr Zr C Zr Zr Zr Al Al Al Zr Zr C Zr Zr Zr Al Al Al Zr Zr C Zr Zr Zr Al Al Al Zr Zr C Zr Zr Zr Al Al Al Zr Zr C", "substrate_atoms": 56, "positions_from_the_learned_potential_A": [[6.5, 1.23, 7.05], [2.17, 6.34, 8.44], [4.43, 2.43, 8.43], [-2.15, 6.23, 8.17], [-0.08, 2.44, 8.44], [-4.19, 7.41, 9.36], [-2.15, 3.88, 9.36], [-0.11, 7.41, 9.36], [2.17, 3.74, 9.01], [-4.31, 7.48, 12.0], [-2.16, 3.75, 12.0], [-0.01, 7.48, 12.0], [2.16, 3.74, 11.82], [2.16, 1.25, 12.83], [-0.0, 4.99, 12.83], [6.48, 1.25, 12.83], [4.32, 4.99, 12.83], [2.16, 1.25, 15.48], [-0.0, 4.99, 15.48], [6.48, 1.25, 15.48], [4.32, 4.99, 15.48], [4.32, 2.49, 16.36], [2.16, 6.24, 16.36], [0.0, 2.49, 16.36], [-2.16, 6.24, 16.36], [4.32, 2.49, 19.0], [2.16, 6.24, 19.0], [0.0, 2.49, 19.0], [-2.16, 6.24, 19.0], [-2.16, 3.74, 19.89], [-0.0, 0.0, 19.89], [2.16, 3.74, 19.89], [4.32, 0.0, 19.89], [-2.16, 3.74, 22.53], [-0.0, 0.0, 22.53], [2.16, 3.74, 22.53], [4.32, 0.0, 22.53], [-0.0, 4.99, 23.41], [2.16, 1.25, 23.41], [4.32, 4.99, 23.41], [6.48, 1.25, 23.41], [0.01, 4.98, 26.09], [2.14, 1.11, 26.05], [4.19, 5.03, 26.05], [6.54, 1.35, 26.06], [2.07, 6.38, 26.98], [4.26, 2.49, 26.7], [-2.22, 6.07, 26.99], [0.13, 2.51, 27.03], [2.01, 6.68, 29.66], [4.41, 2.47, 29.28], [-2.3, 5.73, 29.67], [0.59, 2.46, 29.69], [6.66, 2.48, 30.75], [3.44, 0.32, 30.54], [3.35, 4.57, 30.55], [2.71, 2.46, 43.28], [5.69, 4.18, 43.28], [5.69, 0.74, 43.28], [-0.5, 2.46, 43.35], [-1.35, 6.96, 43.34], [2.97, 5.44, 43.34], [-3.94, 7.45, 42.28], [0.37, 4.95, 42.29], [4.69, 2.46, 42.26], [6.58, 2.46, 40.74], [3.75, 0.83, 40.74], [3.75, 4.09, 40.74], [1.16, 2.46, 40.82], [-2.17, 5.52, 40.82], [2.15, 6.87, 40.81], [0.37, 4.95, 39.38], [-3.94, 7.45, 39.38], [4.69, 2.46, 39.42], [2.77, 2.46, 38.06], [5.66, 4.11, 38.06], [5.65, 0.8, 38.06], [-0.47, 2.45, 38.06], [-1.37, 6.94, 38.06], [2.97, 5.47, 38.06], [-3.95, 7.45, 36.71], [0.37, 4.95, 36.72], [4.69, 2.46, 36.72], [6.62, 2.46, 35.39], [3.76, 0.83, 35.35], [3.76, 4.08, 35.35], [1.25, 2.46, 35.3], [-2.22, 5.49, 35.42], [2.1, 6.91, 35.41], [0.3, 4.95, 34.05], [-4.01, 7.44, 34.04], [4.85, 2.46, 33.76], [2.73, 2.45, 32.49], [5.69, 4.48, 32.7], [5.7, 0.45, 32.7], [-0.36, 2.45, 32.86], [-1.43, 6.97, 32.89], [2.88, 5.44, 32.9], [-4.18, 7.46, 31.1], [0.15, 4.92, 31.12], [4.97, 2.47, 32.3]], "relaxed_positions_A": [[6.5, 1.23, 7.05], [2.17, 6.34, 8.44], [4.43, 2.43, 8.43], [-2.15, 6.23, 8.17], [-0.08, 2.44, 8.44], [-4.19, 7.41, 9.36], [-2.15, 3.88, 9.36], [-0.11, 7.41, 9.36], [2.17, 3.74, 9.01], [-4.31, 7.48, 12.0], [-2.16, 3.75, 12.0], [-0.01, 7.48, 12.0], [2.16, 3.74, 11.82], [2.16, 1.25, 12.83], [0.0, 4.99, 12.83], [6.48, 1.25, 12.83], [4.32, 4.99, 12.83], [2.16, 1.25, 15.48], [0.0, 4.99, 15.48], [6.48, 1.25, 15.48], [4.32, 4.99, 15.48], [4.32, 2.49, 16.36], [2.16, 6.24, 16.36], [0.0, 2.49, 16.36], [-2.16, 6.24, 16.36], [4.32, 2.49, 19.0], [2.16, 6.24, 19.0], [0.0, 2.49, 19.0], [-2.16, 6.24, 19.0], [-2.16, 3.74, 19.89], [0.0, 0.0, 19.89], [2.16, 3.74, 19.89], [4.32, 0.0, 19.89], [-2.16, 3.74, 22.53], [0.0, 0.0, 22.53], [2.16, 3.74, 22.53], [4.32, 0.0, 22.53], [0.0, 4.99, 23.41], [2.16, 1.25, 23.41], [4.32, 4.99, 23.41], [6.48, 1.25, 23.41], [-0.0, 5.0, 26.09], [2.12, 1.12, 26.06], [4.19, 5.01, 26.06], [6.54, 1.33, 26.05], [2.07, 6.37, 27.0], [4.27, 2.47, 26.7], [-2.23, 6.09, 27.0], [0.09, 2.52, 27.02], [2.07, 6.66, 29.69], [4.41, 2.47, 29.3], [-2.25, 5.75, 29.7], [0.52, 2.45, 29.69], [6.61, 2.53, 30.83], [3.44, 0.35, 30.57], [3.4, 4.54, 30.58], [2.7, 2.46, 43.33], [5.68, 4.18, 43.33], [5.68, 0.75, 43.33], [-0.51, 2.46, 43.39], [-1.36, 6.96, 43.39], [2.96, 5.45, 43.39], [-3.95, 7.45, 42.33], [0.36, 4.96, 42.34], [4.68, 2.46, 42.31], [6.57, 2.46, 40.79], [3.74, 0.83, 40.78], [3.74, 4.1, 40.78], [1.15, 2.46, 40.86], [-2.18, 5.53, 40.86], [2.14, 6.88, 40.86], [0.36, 4.96, 39.42], [-3.95, 7.45, 39.43], [4.68, 2.46, 39.47], [2.76, 2.47, 38.11], [5.65, 4.11, 38.11], [5.64, 0.8, 38.1], [-0.48, 2.45, 38.11], [-1.38, 6.94, 38.11], [2.96, 5.47, 38.11], [-3.96, 7.45, 36.76], [0.36, 4.95, 36.77], [4.68, 2.46, 36.76], [6.62, 2.46, 35.44], [3.76, 0.84, 35.39], [3.76, 4.08, 35.4], [1.22, 2.46, 35.35], [-2.21, 5.51, 35.48], [2.1, 6.89, 35.46], [0.28, 4.97, 34.03], [-4.01, 7.44, 34.04], [4.88, 2.46, 33.82], [2.76, 2.46, 32.57], [5.66, 4.52, 32.75], [5.67, 0.42, 32.75], [-0.29, 2.46, 32.89], [-1.45, 6.97, 32.89], [2.86, 5.45, 32.91], [-4.14, 7.44, 31.11], [0.18, 4.95, 31.13], [5.04, 2.46, 32.37]], "largest_force_eV_per_A": 0.019}, "notes_on_the_results": {"warnings": ["The slab of GaSb carries a field, by which its levels are put 0.25 eV lower at the interface than in its middle. The values are less sure for that.", "Alone, the slab of GaSb has states deep in its gap, as a face that isn't fully reconstructed does. Its bare levels, the dipole and the work may therefore be far from a real surface's, and so may the line-up where the crystals hardly bond.", "The joined cell has rearranged, moving an atom of Ga in GaSb by 1.5 Å, and another search could end elsewhere.", "Alone, the slab of Zr₅Al₃C has rearranged, moving an atom of C by 2.5 Å. Its bare levels are that slab's, and the work is measured against it.", "The joined cell is the search's own, and wasn't started again from the lower bare film, so it may not be the lowest. A lower one would have a higher work, and could have another line-up and dipole.", "The comparison with measurements had each search's own bare slabs and joined cell, so it doesn't test a work that is found this way."]}, "run_times": ["structure search with the learned potential PET-MAD and D3 (101 atoms): 243 s on 16 vCPUs (AMD EPYC).", "r²SCAN+rVV10 potentials and edges of a bulk crystal in our DFT code (2 atoms): 4 s on 16 vCPUs (AMD EPYC).", "HSE06 band edges of a bulk crystal in our DFT code (2 atoms): 8 s on 16 vCPUs (AMD EPYC).", "r²SCAN+rVV10 relaxation of a slab in our DFT code, 7 runs (45 to 101 atoms): 54 to 471 s each on 16 vCPUs (AMD EPYC, Intel Xeon).", "r²SCAN+rVV10 single point of a slab in our DFT code, 7 runs (45 to 101 atoms): 35 to 477 s each on 16 vCPUs (AMD EPYC, Intel Xeon).", "r²SCAN+rVV10 relaxation of the film that starts from the table's slab in our DFT code (45 atoms): 61 s on 16 vCPUs (Intel Xeon).", "r²SCAN+rVV10 single point of the film that starts from the table's slab in our DFT code (45 atoms): 60 s on 16 vCPUs (Intel Xeon).", "HSE06 band edges of GaSb, at listed points and over the zone, in our DFT code (2 atoms): 11 s on 16 vCPUs (AMD EPYC)."]}